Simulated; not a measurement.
{"what": "One Ar atom of 25 eV hits a rearranged form of amorphous SiO₂ with F, along the normal, as an ion from a plasma would", "aimed_at": "point 2 of an evenly scattered sequence", "series": "Other records change one of the energy, the projectile, the angle, the aim and the surface.", "method": "Born–Oppenheimer dynamics on r²SCAN forces from plane-wave PAW DFT in VASP, at a cutoff of 400 eV, with the PAW files O_GW_new, Si_GW, H_GW, F_GW_new and Ar_GW, the Γ point, Gaussian smearing of 0.08 eV and no dipole correction. Our script moved the atoms by velocity Verlet, with a varying time step. The slab was relaxed in r²SCAN, to forces of 0.12 eV/Å, and starts at rest, with no thermal or zero-point motion. The Ar arrives as a neutral atom with 25 eV far from the surface, and stands for an ion that has been neutralised on its way in. The atoms at the slab's back are on weak springs, with friction and a mass of at least 16 daltons, so that they take up the shock as a deep solid would. Atoms over 6.8 Å to the side of the first contact have a weaker friction, which takes up what would have spread sideways, unless the projectile has touched them or they're off their sites. Spin-polarised states are tried as atoms come loose. They're also tried every 70 steps while a bond is broken. If a trial's state is lower, and the atom or group that gains the moment is loose, that gets the difference back as motion, having been pulled back by too high a state. Otherwise the difference is lost. Whatever comes clear of the slab is taken out of the cell, and its energy is corrected for the rest of its way by calculating it and the slab apart. The run ends 60 fs after the last atom had 1 eV or was on its way out, or at a limit of time or steps. It goes on for up to 510 fs after the hardest collision while a halogen, or a projectile heavier than He, is driven in and most of the energy is potential, since it may then rebound. If a bond has changed, an atom other than H is over 2 Å from its place, or the slab has gained or lost an atom, it's then relaxed with its back held, which is a sudden quench.", "surface": "The slab was cut from a glass that the learned potential PET-MAD-S 1.6 quenched from the melt, and that r²SCAN+rVV10 relaxed to zero stress. Its lower part is held, and the cut bonds there are capped with H or OH. That potential chose which silanols to condense, and annealed the top, and r²SCAN+rVV10 then chose among several forms. F took the place of every silanol's OH, and one Si bears two. This is one patch of 1.5 nm² of one glass, whose sites differ from each other and from other patches'. It has strained small rings, and hollows about 5 Å deep. Its highest filled level lies at its back. All that, and any count in its name, describes the surface as it was first made. A further search with nothing added, on learned potentials and then in DFT, found a rearranged form, which is the start here. Its energy against the first, in eV a cell, is -1.61 in r²SCAN+rVV10, -1.81 in RPBE and -1.60 in rev-vdW-DF2. Back bonds broken: 3 Si–O. New ones: 3 Si–O. A real surface needn't have this form. For this impact it was repeated sideways, to 2 times the area. The cell is Si₅₈O₁₀₈F₁₂H₁₂, over 290 Å², and 10.7 Å thick. Here only 38 atoms count as its back, and the rest are free.", "known_errors": "This is one trajectory, and no yield or mean. The first collision changes smoothly with the aim and the energy, but what leaves and what damage stays can change wholly with a shift of a few tenths of an Å, as a real surface's vibrations would bring. The surface is undamaged, where one under a plasma is soon disordered. The electrons stay in their ground state, so an ion's neutralisation energy and any heating of the electrons are left out. Along the part of its path that lies no more than 1 Å outside the slab, Lindhard and Scharff's formula puts the projectile's loss to them at 1.9 eV (8% of its energy), which is only a rough guide for so slow an atom, and ignores the slab's gap, which should lessen it. The usual cells' sizes and frictions were tested with the learned potential NEP89 and a ZBL repulsion, on 780 impacts of Ar at 25 to 75 eV on 13 surfaces, against cells of about 800 to 1,500 atoms, which for the amorphous ones were wider but no deeper. The projectile's fate was the same in 97%, and the energy that it kept differed by a mean 0.4% of the impact's. Where either cell lost an atom off its top, both lost as many in about 70%. The counts of broken bonds differed by 28% of their mean. This sort of impact hasn't been checked against measurements.", "doubts": ["Some of these results are doubtful; see the notes after them."], "depths": "Depths count down from the host's top, which is the highest atom of its own elements in the slab at rest, outside any loose molecule, and are negative above that. Bonds are judged by distance.", "first_atoms_near_the_line_of_flight_in_r²SCAN": [{"atom": "F", "depth_Å": 0.0, "off_the_line_by_Å": 0.81, "bonded_to": "1 Si", "its_shortest_bond_Å": 1.57, "Bader_charge_e": -0.82}, {"atom": "Si", "depth_Å": 1.33, "off_the_line_by_Å": 1.47, "bonded_to": "3 O and 1 F", "its_shortest_bond_Å": 1.57, "Bader_charge_e": 3.24}, {"atom": "O", "depth_Å": 2.56, "off_the_line_by_Å": 1.02, "bonded_to": "2 Si", "its_shortest_bond_Å": 1.62, "Bader_charge_e": -1.6}, {"atom": "Si", "depth_Å": 4.05, "off_the_line_by_Å": 1.54, "bonded_to": "4 O", "its_shortest_bond_Å": 1.59, "Bader_charge_e": 3.23}], "outcome_in_r²SCAN": "The Ar is reflected, and keeps 0.74 eV (3.0% of its energy). Nothing else leaves within 588 fs. Once relaxed, atoms of the slab that have moved by over 1 Å: 1 F (it began level with the host's top). The furthest move is 5.38 Å. Bonds between its remaining atoms that are broken: 1 Si–F. New ones: 1 Si–O and 1 Si–F (1.65 to 1.83 Å).", "the_trajectory_in_r²SCAN": {"fs": 588, "steps": 226, "the_projectile's_greatest_depth_Å": 4.1, "its_closest_approaches_Å": {"F": 1.62, "O": 1.93, "Si": 2.54}, "what_came_clear": [{"what": "Ar", "through": "the top", "clear_after_fs": 528, "kinetic_energy_far_away_eV": 0.74, "degrees_from_the_normal": 24, "turned_by_degrees": 156, "cost_of_the_rest_of_its_way_when_taken_out_eV": 0.01}], "greatest_kinetic_energy_of_one_of_the_slab's_atoms_eV": {"O": {"in_the_trajectory": 3.64, "from_a_head-on_collision_of_two_free_atoms": 20.42}, "Si": {"in_the_trajectory": 3.84, "from_a_head-on_collision_of_two_free_atoms": 24.24}, "F": {"in_the_trajectory": 7.1, "from_a_head-on_collision_of_two_free_atoms": 21.84}}, "where_the_energy_is_at_the_end_eV": {"the_motion_of_all_that_left": 0.74, "the_motion_of_all_that_stayed": 4.32, "potential_energy": 6.6, "taken_up_by_friction": 14.57, "lost_by_the_total's_error": -1.23}, "some_steps": {"columns": ["fs", "the projectile's depth, Å", "its kinetic energy, eV", "its nearest atom, Å", "the slab's kinetic energy, eV", "the potential energy, eV"], "rows": [[1.2, -3.11, 25.01, "F 3.22", 0.0, 0.0], [7.1, -2.46, 24.86, "F 2.59", 0.0, 0.13], [13.1, -1.82, 23.25, "F 2.00", 0.06, 1.67], [19.6, -1.18, 15.26, "F 1.62", 2.32, 7.44], [21.1, -1.06, 13.17, "F 1.62", 3.74, 8.11], [27.9, -0.62, 9.76, "F 1.93", 10.13, 5.06], [37.2, -0.12, 9.88, "F 2.75", 10.2, 4.91], [47.2, 0.39, 9.89, "O 2.85", 9.08, 6.01], [98.4, 2.85, 2.82, "O 2.00", 7.75, 14.16], [235.2, 3.19, 1.05, "O 2.54", 9.41, 10.55], [352.0, 1.0, 1.04, "F 2.50", 5.82, 10.63], [522.2, -1.98, 0.76, "F 3.55", 4.09, 8.18], [564.2, null, null, null, 3.96, 7.46]]}}, "the_hardest_collision": {"about": "The step with the greatest force on the projectile, before anything had left. Its potential energy counts from the slab at rest and the projectile far away, and is a single point in each method on r²SCAN's structures.", "fs": 21.1, "depth_Å": -1.06, "nearest_atom": "F", "distance_Å": 1.62, "r²SCAN_force_eV_per_Å": 25.2, "the_projectile's_kinetic_energy_eV": 13.17, "potential_energy_eV": {"r²SCAN": 8.11, "r²SCAN+rVV10": 8.04, "PBEsol": 7.75, "RPBE": 8.4}, "the_methods'_spread": "0.65 eV, which is 3% of the impact's energy"}, "afterwards": {"about": "The slab was relaxed in r²SCAN to forces of 0.07 eV/Å, which can leave a few tenths of an eV of strain. The lasting energy is that of this slab, and of each atom or group that was taken out, relaxed and at rest, over the untouched slab's and the free projectile's. The other methods' are single points on r²SCAN's structures.", "lasting_energy_eV (negative is downhill)": {"r²SCAN": 2.88, "r²SCAN+rVV10": 2.87, "PBEsol": 2.65, "RPBE": 2.72}, "methods_on_its_sign": "they agree", "starting_places_with_no_like_atom_within_1_Å": "1 F", "the_furthest_moves_of_over_1_Å": ["F from 0.75 -0.30 0.00 to 5.84 -1.31 -1.41"]}, "starting_structure": {"about": "36 atoms at and beneath the first contact, relaxed in r²SCAN. All places are in Cartesian Å, with x and y from the aim, and z from the host's top. The line of flight crosses x = y = 0 at z = 2.78.", "cell": [[11.864, 12.041, 0.0], [-12.232, 12.041, 0.0], [0.0, 0.0, 24.7]], "r²SCAN_gap_on_these_k-points_eV": 6.52, "atoms": ["F -3.59 3.65 0.84", "F 0.75 -0.30 0.00", "F 4.78 -1.72 -0.19", "Si -4.19 4.35 -0.43", "F -0.64 5.30 -0.51", "O 2.37 -1.93 -1.17", "O -1.39 -4.40 -1.22", "O 4.14 4.32 -1.27", "Si 0.98 -1.10 -1.33", "F 4.29 1.75 -1.39", "Si 3.96 -2.04 -1.49", "O -0.31 -2.05 -1.55", "O -4.31 3.28 -1.64", "O 4.48 -3.49 -2.00", "Si 4.22 3.05 -2.26", "Si -1.16 -3.21 -2.29", "O 1.02 -0.03 -2.56", "O 4.37 -1.00 -2.65", "O -2.60 -2.65 -2.78", "O 2.85 2.94 -3.13", "O 0.71 4.56 -3.39", "O -4.44 1.48 -3.55", "O -0.32 -3.74 -3.60", "Si -3.91 -2.65 -3.73", "O -4.45 -1.12 -3.79", "O 2.22 -4.62 -3.85", "O 1.68 -2.10 -3.90", "Si 1.45 -0.50 -4.05", "Si 2.08 4.00 -4.07", "Si 4.25 -0.62 -4.21", "Si 1.11 -3.54 -4.33", "O 2.86 0.19 -4.44", "O -1.59 3.70 -4.56", "O 0.40 -0.30 -5.23", "O -1.72 0.75 -6.07", "Si -0.72 -0.48 -6.39"]}, "notes_on_the_results": {"doubts": ["The total energy rose by up to 1.24 eV (5% of the impact's energy)."]}, "run_times": ["r²SCAN relaxation in VASP, 2 runs (190 atoms): 3,731 to 4,796 s each on 32 vCPUs (AMD EPYC, Intel Xeon).", "single points of a free atom or molecule in VASP, in several spin states (r²SCAN) (1 atoms): 32 s on 16 vCPUs (AMD EPYC).", "a leg of a r²SCAN trajectory in VASP, 5 runs (191 atoms): 6,723 to 7,440 s each on 32 vCPUs (AMD EPYC).", "single points in VASP (r²SCAN, r²SCAN+rVV10, PBEsol, RPBE), 3 runs (190 to 191 atoms): 541 to 1,447 s each on 32 vCPUs (AMD EPYC).", "single points of a free atom or molecule in VASP, in several spin states (r²SCAN, r²SCAN+rVV10, PBEsol, RPBE) (1 atoms): 54 s on 16 vCPUs (AMD EPYC).", "r²SCAN relaxation in VASP, after an impact (190 atoms): 5,331 s on 32 vCPUs (Intel Xeon).", "r²SCAN single point in VASP, with Bader's charges by critic2 (190 atoms): 680 s on 32 vCPUs (AMD EPYC)."]}